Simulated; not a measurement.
{"property": "cleavage with guests", "host": "CoSi2", "host_structure": "fluorite-type", "plane": "(1 1 1)", "guest": "P on Si sites", "coverage": "2.05 per nm², which is 1 in 4 of the plane's own cells", "series": ["The cleavage of fluorite-type CoSi2 on (1 1 1), with guests on Si sites, 1 in 4 cells", "The cleavage of fluorite-type CoSi2 on (1 1 1), with P on Si sites"], "definition": "The guests lie in an ordered sheet at the cut. The work of separation is the energy to part the crystal at a cut, per unit area, and so is the sum of the two new faces' energies. The rigid one moves the two sides apart with no atom relaxed, and the traction is its slope with the opening. The relaxed work's change for each guest is the guest's energy on the new face less that in the crystal, which is the segregation energy in Rice and Wang's theory of embrittlement. A negative one weakens the crystal. The number of guests is fixed, as in a fast fracture, and every cell is neutral. The relaxed work takes them from their lowest form in the crystal to their lowest on a face, and the rigid one parts the crystal as it has relaxed around them. The rigid values are those of one cut. The cut one layer further along, or one that leaves the guests on the other half, can be weaker. Other defects of the same atoms in the crystal, such as an interstitial guest beside a vacancy, weren't searched, and may be lower. The z axis is the plane's normal, so a slab's upper face is (1 1 1).", "method": "r²SCAN in VASP 6.6.1 (a patched build), on 48 sites that are 12.3 Å thick, in a cell of 7.51 × 7.51 Å at 60°, with about 12.5 Å of vacuum once they're apart. The learned potential PET-MAD ranked the plane's cuts, of which r²SCAN's lowest was taken, and searched the clean faces for a reconstruction in this cell. It then relaxed the guest from the faces' outermost Si sites, and from each sort of Si site in the crystal, in 22 relaxations. r²SCAN relaxed the lowest forms, and every value and structure here is DFT's. In the crystal the plane's lattice and the cell's lean were held, and its height relaxed on the coarser mesh, so the traction at no opening isn't quite zero. The guest was given no moment of its own in its relaxations. In the guest's relaxations, the host's own atoms were given moments only on a face whose clean form has some. Proposed forms in which a layer peels off were left out, since in a metastable crystal they begin another phase. So were clean faces on which the search's heat or hard shakes had put an atom on another element's site, or sunk one metal below another, which takes diffusion. The slab's middle, with 16 of its atoms, was held as in the crystal. The rest was relaxed on 12 k-points, and the energy is on 36 k-points, with Methfessel–Paxton smearing of 0.2 eV and, where its faces differ, a dipole correction. A relaxation had that only if the slab has a gap and its two vacuum levels differ by over 1 eV. The closed cell has the same points in the plane, and its cut was opened by lengthening its third vector, with fewer points along that as it opens, which can move the curve's tail by up to 3% of the work. All values are from plane waves to 600 eV and the PAW datasets Co_sv_GW, Si and P_h. Stresses were corrected for the basis's Pulay stress. Moments, parallel on each face, were tried on any d elements among the atoms that lose bonds. A magnetic state is given if it's over 4 meV lower, so where moments are just setting in, a traction can be too high by a few per cent of the peak. PBEsol, RPBE and r²SCAN+rVV10 repeated the key energies, and the traction at r²SCAN's peak, as single points on its structures, strained to their own lattices, but for r²SCAN+rVV10, which is on r²SCAN's. The other functionals had the starting moments of r²SCAN's magnetic states, and tried no others. Bader's charges are from critic2. Neighbours are listed out to 2.81 Å, or to 1.22 times the nearest one's distance if that is more, and gaps are those on the k-mesh. There is no spin–orbit coupling, zero-point motion or temperature.", "known_errors": "Values of this sort haven't been checked against measurements. In a few tests, a finer k-mesh, a thicker slab or single points in a second code, our DFT code, moved a guest's change in the relaxed work by about 0.01 eV, or under 1% of its cell's work. A harder search of 9 random cases moved none by over 0.01 eV. Those forms are included, but a face, or a guest on a site, may have a lower one too. The changes in the rigid work and the traction depend far more on the guest's form, and on how it lies to the cut: with N in AlN, two equally low forms give the first as 0.0 and −1.0 eV. ", "change_in_the_relaxed_work_eV_per_guest": {"r2SCAN": -0.84, "PBEsol": -0.74, "RPBE": -0.81, "r2SCAN+rVV10": -0.81}, "agreement_on_that_change": "The methods agree on the sign. They span 0.1 eV, or 12% of their mean size.", "change_in_the_relaxed_work_percent": {"r2SCAN": -8.2, "PBEsol": -7.1, "RPBE": -9.9, "r2SCAN+rVV10": -6.9}, "change_in_the_rigid_work_eV_per_guest": {"r2SCAN": -0.95, "PBEsol": -0.84, "RPBE": -0.91, "r2SCAN+rVV10": -0.92}, "change_in_the_peak_traction_percent": {"r2SCAN": -4.3, "PBEsol": -4.2, "RPBE": -5.3, "r2SCAN+rVV10": -4.4}, "agreement_on_the_traction's_change": "The methods agree on the sign. They span 1.1 percentage points, or 24% of their mean size.", "relaxed_work_of_separation_J_per_m2": {"with_guests": {"r2SCAN": 3.08, "PBEsol": 3.18, "RPBE": 2.37, "r2SCAN+rVV10": 3.58}, "clean": {"r2SCAN": 3.36, "PBEsol": 3.42, "RPBE": 2.63, "r2SCAN+rVV10": 3.84}}, "peak_traction_GPa": {"with_guests": {"r2SCAN": 29.4, "PBEsol": 27.9, "RPBE": 23.8, "r2SCAN+rVV10": 30.4}, "clean": {"r2SCAN": 30.7, "PBEsol": 29.2, "RPBE": 25.2, "r2SCAN+rVV10": 31.8}}, "cut": {"bonds_broken_in_the_cell": "8 Co–Si of 2.30 Å, 12 Si–Si of 2.66 Å", "outermost_atoms": "4 Si on both faces", "gap_between_its_atomic_planes_ang": 1.53}, "perfect_crystal_r2SCAN": {"space_group": "Fm-3m (225)", "conventional_cell_to_which_the_indices_refer": {"a_ang": 5.313}, "atoms": [{"element": "Si", "neighbours_ang": "4 Co at 2.300, 6 Si at 2.656", "bader_charge_e": 0.61}, {"element": "Co", "neighbours_ang": "8 Si at 2.300", "bader_charge_e": -1.22}]}, "guest_in_the_crystal_r2SCAN": {"distance_from_the_cut's_middle_ang": 0.8, "neighbours_ang": "4 Co at 2.243, 3 Si at 2.668, 3 Si at 2.705", "bader_charge_e": -0.37, "expansion_along_the_normal_ang": -0.04, "starts_on_the_coarser_mesh": [{"start": "one of the search's", "ended": "as the one given"}], "structure": {"cell_ang": [[7.513, 0.0, 0.0], [3.757, 6.507, 0.0], [-3.757, -2.169, 12.225]], "atoms_ang": ["Si 0.000 0.000 0.776", "Co 1.878 1.084 1.534", "Si -1.884 -1.088 2.277", "Si 1.878 1.084 3.835", "Co 3.757 2.169 4.588", "Si 0.000 0.000 5.345", "Si 3.757 2.169 6.884", "Co 5.634 3.253 7.637", "Si 1.881 1.086 8.403", "Si 5.656 3.266 9.922", "Co 7.513 4.338 10.697", "Si 1.903 3.239 0.794", "Co 3.757 4.338 1.534", "Si 0.000 2.175 2.277", "Si 3.757 4.338 3.835", "Co 5.638 5.421 4.577", "Si 1.877 3.254 5.336", "Si 5.632 5.424 6.881", "Co 7.513 6.507 7.637", "Si 3.757 4.335 8.403", "Si 7.513 6.482 9.922", "Co 9.354 7.613 10.720", "Si 5.636 5.422 11.457", "Si 3.757 0.028 0.794", "Co 5.635 1.084 1.534", "Si 1.884 -1.088 2.277", "Si 5.635 1.084 3.835", "Co 7.513 2.172 4.577", "Si 3.757 -0.001 5.336", "Si 7.513 2.165 6.881", "Co 9.392 3.253 7.637", "Si 5.632 1.086 8.403", "Si 9.371 3.266 9.922", "Co 11.270 4.294 10.720", "Si 7.513 2.170 11.457", "Si 5.611 3.239 0.794", "Co 7.513 4.338 1.456", "Si 3.757 2.169 2.297", "Si 7.513 4.338 3.800", "Co 9.389 5.421 4.577", "Si 5.636 3.254 5.336", "Si 9.395 5.424 6.881", "Co 11.270 6.507 7.661", "Si 7.513 4.338 8.386", "Si 11.270 6.507 9.964", "Co 13.187 7.613 10.720", "Si 9.391 5.422 11.457", "P 3.757 2.169 11.441"]}}, "guest_on_a_face_r2SCAN": {"face": "upper", "height_over_the_host's_outermost_atom_ang": 0.02, "neighbours_ang": "3 Co at 2.224, 3 Si at 2.609", "bader_charge_e": -0.37, "work_function_eV": {"upper_face": 5.22, "lower_face": 5.19}, "starts_on_the_coarser_mesh": [{"start": "one of the search's", "ended": "as the one given"}], "structure": {"cell_ang": [[7.513, 0.0, 0.0], [3.757, 6.507, 0.0], [0.0, 0.0, 23.2]], "atoms_ang": ["Si 0.000 -0.001 6.387", "Co 1.878 1.084 7.032", "Si -1.879 -1.086 7.787", "Si 1.880 1.085 9.331", "Co 3.757 2.168 10.084", "Si 0.000 -0.001 10.851", "Si 3.757 2.168 12.385", "Co 5.635 3.253 13.151", "Si 1.872 1.080 13.910", "Si 5.645 3.259 15.426", "Co 7.513 4.337 16.221", "Si 1.880 3.252 6.383", "Co 3.757 4.337 7.032", "Si 0.000 2.170 7.787", "Si 3.757 4.335 9.331", "Co 5.635 5.422 10.084", "Si 1.878 3.253 10.851", "Si 5.635 5.422 12.385", "Co 7.513 6.506 13.151", "Si 3.757 4.344 13.910", "Si 7.513 6.494 15.426", "Co 9.356 7.611 16.211", "Si 5.625 5.428 16.842", "Si 3.757 0.001 6.383", "Co 5.635 1.084 7.032", "Si 1.880 -1.086 7.787", "Si 5.633 1.085 9.331", "Co 7.513 2.168 10.084", "Si 3.757 -0.001 10.851", "Si 7.513 2.168 12.385", "Co 9.392 3.253 13.151", "Si 5.641 1.080 13.910", "Si 9.382 3.259 15.426", "Co 11.270 4.296 16.211", "Si 7.513 2.156 16.842", "Si 5.634 3.252 6.383", "Co 7.513 4.337 7.028", "Si 3.757 2.168 7.790", "Si 7.513 4.337 9.326", "Co 9.392 5.422 10.084", "Si 5.635 3.253 10.851", "Si 9.392 5.422 12.385", "Co 11.270 6.506 13.151", "Si 7.513 4.337 13.914", "Si 11.270 6.506 15.460", "Co 13.184 7.611 16.211", "Si 9.402 5.428 16.842", "P 3.757 2.168 16.859"]}}, "clean_slab_r2SCAN": {"work_function_eV": 5.18, "largest_move_from_the_crystal's_sites_ang": 0.13}, "rigid_opening_with_guests_r2SCAN": {"columns": ["opening_ang", "energy_J_per_m2", "traction_GPa"], "rows": ["0 | 0.0 | 0.3", "0.25 | 0.41 | 26.7", "0.4 | 0.838 | 29.4", "0.45 | 0.983 | 29.2", "0.65 | 1.535 | 26.0", "0.9 | 2.109 | 20.0", "1.4 | 2.767 | 6.95", "2.2 | 3.019 | 1.78", "apart | 3.173 | –"]}, "rigid_opening_clean_r2SCAN": {"columns": ["opening_ang", "energy_J_per_m2", "traction_GPa"], "rows": ["0 | 0.0 | 0.26", "0.25 | 0.413 | 27.4", "0.45 | 1.008 | 30.7", "0.65 | 1.592 | 27.8", "0.9 | 2.206 | 21.7", "1.4 | 2.965 | 8.74", "2.2 | 3.303 | 2.13", "apart | 3.483 | –"]}, "run_times": ["r²SCAN relaxation of the crystal, in VASP (3 atoms): 308 s on 16 vCPUs (AMD EPYC).", "a search of cuts and their faces on the learned potential PET-MAD (12 atoms): 137 s on 16 vCPUs (AMD EPYC).", "r²SCAN relaxation of a slab, in VASP (12 atoms): 351 s on 16 vCPUs (AMD EPYC).", "r²SCAN trial of moments, in VASP (12 atoms): 298 s on 16 vCPUs (AMD EPYC).", "r²SCAN relaxation of a slab, from a shake, in VASP (12 atoms): 1,042 s on 16 vCPUs (AMD EPYC).", "a search of faces in a wider cell on the learned potential PET-MAD (48 atoms): 254 s on 16 vCPUs (Intel Xeon).", "r²SCAN relaxation of a slab, in VASP, 2 runs (48 atoms): 538 to 1,680 s each on 32 vCPUs (Intel Xeon).", "r²SCAN trial of moments, in VASP (48 atoms): 1,519 s on 32 vCPUs (AMD EPYC).", "r²SCAN relaxation of a slab, from a shake, in VASP (48 atoms): 2,928 s on 32 vCPUs (AMD EPYC).", "a search of a guest's sites on the learned potential PET-MAD (48 atoms): 80 s on 16 vCPUs (Intel Xeon).", "r²SCAN single point of the closed cell, in VASP, 3 runs (48 atoms): 535 to 886 s each on 32 vCPUs (AMD EPYC, Intel Xeon).", "r²SCAN single point of a slab, in VASP, 4 runs (48 atoms): 1,134 to 3,479 s each on 32 vCPUs (AMD EPYC).", "r²SCAN single point of a partly opened cut, in VASP, 13 runs (48 atoms): 600 to 1,387 s each on 32 vCPUs (AMD EPYC, Intel Xeon).", "PBEsol relaxation of the crystal, in VASP (3 atoms): 21 s on 16 vCPUs (AMD EPYC).", "PBEsol single point of the closed cell, in VASP, 2 runs (48 atoms): 426 to 681 s each on 32 vCPUs (AMD EPYC).", "PBEsol single point of a slab, in VASP, 4 runs (48 atoms): 655 to 840 s each on 32 vCPUs (AMD EPYC, Intel Xeon).", "PBEsol single point of a partly opened cut, in VASP, 2 runs (48 atoms): 433 to 514 s each on 32 vCPUs (AMD EPYC, Intel Xeon).", "RPBE relaxation of the crystal, in VASP (3 atoms): 29 s on 16 vCPUs (AMD EPYC).", "RPBE single point of the closed cell, in VASP, 2 runs (48 atoms): 679 to 779 s each on 32 vCPUs (AMD EPYC).", "RPBE single point of a slab, in VASP, 4 runs (48 atoms): 578 to 743 s each on 32 vCPUs (AMD EPYC).", "RPBE single point of a partly opened cut, in VASP, 2 runs (48 atoms): 501 to 568 s each on 32 vCPUs (AMD EPYC).", "r²SCAN+rVV10 single point of the closed cell, in VASP, 2 runs (48 atoms): 659 to 1,139 s each on 32 vCPUs (AMD EPYC).", "r²SCAN+rVV10 single point of a slab, in VASP, 4 runs (48 atoms): 1,374 to 1,693 s each on 32 vCPUs (AMD EPYC, Intel Xeon).", "r²SCAN+rVV10 single point of a partly opened cut, in VASP, 2 runs (48 atoms): 1,056 to 1,111 s each on 32 vCPUs (AMD EPYC).", "r²SCAN relaxation of the crystal with its guest, in VASP (48 atoms): 1,166 s on 32 vCPUs (AMD EPYC)."]}